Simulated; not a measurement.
{"formula": "Ag3AsSe4", "space_group": "Pmn2_1", "property": "effective masses", "method": {"name": "r²SCAN+rVV10 without spin–orbit coupling or phonons, as the bare bands' conductivity masses, averaged over each edge's carriers at 300 K", "program": "The DFT code and BoltzTraP2 26.3.1"}, "notes": ["A carrier's mass is the harmonic mean over directions.", "The distance to the next band is the least at one k-point, among the states within 0.1 eV of the edge.", "Coordinates of k are in the reciprocal axes of the conventional cell.", "The remaining notes are on the crystal's structure and ground state.", "r²SCAN+rVV10 puts Cu's and Ag's filled d levels too high, so such a compound's gap is typically 0.6 to 1.1 eV too narrow, and can close."], "caution": "Some of these results are doubtful; see the notes after them.", "values": {"electron_mass_mₑ": 0.16, "electron_masses_by_direction_mₑ": {"along a": 0.14, "along b": 0.17, "along c": 0.17}, "electron_density_of_states_mass_mₑ": 0.15, "effective_density_of_conduction_states_at_300_K_per_cm3": 1.4e+18, "conduction_bottom_at": "Γ", "distance_to_the_next_conduction_band_eV": 0.55, "hole_mass_mₑ": 1.1, "hole_masses_by_direction_mₑ": {"along a": 0.51, "along c": 1.9, "along b": 4.3}, "hole_density_of_states_mass_mₑ": 2.4, "effective_density_of_valence_states_at_300_K_per_cm3": 9.4e+19, "valence_top_at": "near k = (0, 0, 0.39)", "distance_to_the_next_valence_band_eV": 0.0}, "structure": {"cell": {"a": 7.97, "b": 7.409, "c": 6.664}, "sites": [["Ag", "2a", 0, 0.1627, 0], ["Ag", "4b", 0.2001, 0.2792, 0.3701], ["As", "2a", 0, 0.7996, 0.3993], ["Se", "2a", 0, 0.0755, 0.5756], ["Se", "2a", 0, 0.8132, 0.0466], ["Se", "4b", 0.2354, 0.6292, 0.4978]], "relaxed_in": "r²SCAN+rVV10", "starting_structure": "a guess, made by putting other elements into another crystal's structure, and relaxing or resizing it with learned potentials"}, "ground_state": {"method": "r²SCAN+rVV10", "program": "dft", "energy_above_hull_meV_per_atom": 39, "magnetic_order": "none"}, "notes_on_the_results": {"notes": ["The gap of these bands, 0.33 eV, is well under HSE06's with spin–orbit coupling, 0.92, so a light band's mass is probably too light.", "The remaining notes are on the crystal's structure and ground state.", "An estimate puts this formula's other structure higher. It rests on a stored DFT result in the DFT code's r²SCAN, shifted by a fit to the scale of the DFT code's r²SCAN+rVV10. Only the shift depends on a structure that a learned potential relaxed."], "on_the_method": {"known_error": "These bands' gap is far from HSE06's, which our tests don't cover, and a light band's mass can then be off by a factor of two or more."}}, "run_times": {"this_property": ["r²SCAN+rVV10 single point with band energies, 6 runs (16 atoms, 72 k-points): from 25 s (bands at 36 k-points) to 81 s (bands at 320 k-points) on 16 vCPUs (AMD EPYC), summing to 5.2 min.", "BoltzTraP2, band interpolation and Boltzmann transport (16 atoms, 5 bands, 461 irreducible k-points): 10 s on 4 vCPUs (Intel Xeon).", "Together these used 83 vCPU-minutes."]}}